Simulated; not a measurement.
{"series": "Ideal strengths of anosovite-type Ta3N5", "what_changes": "the load", "about": "These values are gathered from the members' own records, and the series may have further members that aren't given here. A pair of members is compared in the methods that have both. The methods disagree on it if two put it in opposite orders, each by more than any stated margin, and it's otherwise too close to tell if one is within that margin. Signs are counted likewise. A percentage is null where the mean size is within the margin. Agreement between methods doesn't show that they're right.", "quantities": [{"quantity": "the peak stress, in GPa", "methods_and_checks": [{"for": ["tension along [0 0 1]", "tension along [0 1 0]", "tension along [1 0 0]"], "about": "The ideal strength is the first peak of the true stress against the engineering strain, along a path that keeps the cell's periodicity and the symmetry that the load leaves. It is an upper bound for a crystal with no defects, and real ones usually fail far below it. Each functional followed its own path in VASP 6.6.1 (a patched build), but any value of HSE06's is an estimate from a single point. On the cases calculated so far, the main method missed its check against published measurements, most of them taken from abstracts or at second hand: the limit in tension should be at least the strength of the best whiskers, nanowires and sheets, and was 2.4 times that at the median of 31 axes. But it was over 10% below in 5, mostly fcc metals along [1 1 0], whose measurements are themselves doubtful. Over all, the order was right in 84% of the pairs whose measurements differ by over 30%."}, {"for": ["shear on (0 0 1) along [1 0 0]", "shear on (1 1 0) along [-1 1 0]", "shear on (1 1 0) along [1 -1 0]"], "about": "The ideal strength is the first peak of the true stress against the engineering strain, along a path that keeps the cell's periodicity and the symmetry that the load leaves. It is an upper bound for a crystal with no defects, and real ones usually fail far below it. Each functional followed its own path in VASP 6.6.1 (a patched build), but any value of HSE06's is an estimate from a single point. On the cases calculated so far, the main method missed its check against published measurements, most of them taken from abstracts or at second hand: a crystal's lowest limit in shear differed from the stress at an indenter's first pop-in by 38% (1.9 GPa) at the median of 22 crystals, and was the higher in 12, and the order was right in 83% of the pairs whose measurements differ by over 30%."}], "members": [{"member": "tension along [0 0 1]", "note": "In r²SCAN the path becomes unstable at about 8.3% strain and 20.7 GPa, which is 83% of its highest stress, by a soft phonon at Γ. Beyond that the crystal would leave this path. It may fail there, or turn into a less symmetric form that carries more, which wasn't followed.", "r2SCAN": 24.8, "PBEsol": 25.1, "RPBE": 19.7, "HSE06": 25.8}, {"member": "tension along [0 1 0]", "r2SCAN": 35.9, "PBEsol": 36.9, "RPBE": 29.4, "HSE06": 36.5}, {"member": "tension along [1 0 0]", "note": "In r²SCAN the path becomes unstable at about 7.5% strain and 20.5 GPa, which is 50% of its highest stress, by a soft phonon at Γ. Beyond that the crystal would leave this path. It may fail there, or turn into a less symmetric form that carries more, which wasn't followed.", "r2SCAN": 41.1, "PBEsol": 41.4, "RPBE": 35.3, "HSE06": 41.0}, {"member": "shear on (0 0 1) along [1 0 0]", "note": "In r²SCAN the path becomes unstable at about 19.2% strain and 22.8 GPa, which is 91% of its highest stress, by a long elastic wave that runs along about (0, -1, 0) in x, y and z and moves the atoms along (0.6, 0, 0.8). Beyond that the crystal would leave this path. It may fail there, or turn into a less symmetric form that carries more, which wasn't followed.", "r2SCAN": 25.2, "PBEsol": 22.7, "RPBE": 21.2, "HSE06": 26.2}, {"member": "shear on (1 1 0) along [-1 1 0]", "r2SCAN": 12.6, "PBEsol": 11.3, "RPBE": 12.6, "HSE06": 12.9}, {"member": "shear on (1 1 0) along [1 -1 0]", "r2SCAN": 16.0, "PBEsol": 15.3, "RPBE": 13.7, "HSE06": 16.3}], "agreement": {"margin": 0.2, "all methods": {"on_each_member's_sign": {"agree": 6, "disagree": 0}, "on_each_pair's_order": {"agree": 14, "disagree": 1}}, "PBEsol against r2SCAN": {"on_each_member's_sign": {"agree": 6, "disagree": 0}, "on_each_pair's_order": {"agree": 14, "disagree": 1}, "mean_difference": -0.483, "mean_absolute_difference_as_percent_of_the_mean_size": 3.9, "mean_absolute_difference_in_changes_between_members_as_percent_of_their_mean_size": 11.5}, "RPBE against r2SCAN": {"on_each_member's_sign": {"agree": 6, "disagree": 0}, "on_each_pair's_order": {"agree": 15, "disagree": 0}, "mean_difference": -3.95, "mean_absolute_difference_as_percent_of_the_mean_size": 15.2, "mean_absolute_difference_in_changes_between_members_as_percent_of_their_mean_size": 21.8}, "HSE06 against r2SCAN": {"on_each_member's_sign": {"agree": 6, "disagree": 0}, "on_each_pair's_order": {"agree": 15, "disagree": 0}, "mean_difference": 0.517, "mean_absolute_difference_as_percent_of_the_mean_size": 2.1, "mean_absolute_difference_in_changes_between_members_as_percent_of_their_mean_size": 3.9}}}, {"quantity": "the strain at the peak, in per cent", "methods_and_checks": [{"for": ["tension along [0 0 1]", "tension along [0 1 0]", "tension along [1 0 0]"], "about": "The ideal strength is the first peak of the true stress against the engineering strain, along a path that keeps the cell's periodicity and the symmetry that the load leaves. It is an upper bound for a crystal with no defects, and real ones usually fail far below it. Each functional followed its own path in VASP 6.6.1 (a patched build), but any value of HSE06's is an estimate from a single point. On the cases calculated so far, the main method missed its check against published measurements, most of them taken from abstracts or at second hand: the limit in tension should be at least the strength of the best whiskers, nanowires and sheets, and was 2.4 times that at the median of 31 axes. But it was over 10% below in 5, mostly fcc metals along [1 1 0], whose measurements are themselves doubtful. Over all, the order was right in 84% of the pairs whose measurements differ by over 30%."}, {"for": ["shear on (0 0 1) along [1 0 0]", "shear on (1 1 0) along [-1 1 0]", "shear on (1 1 0) along [1 -1 0]"], "about": "The ideal strength is the first peak of the true stress against the engineering strain, along a path that keeps the cell's periodicity and the symmetry that the load leaves. It is an upper bound for a crystal with no defects, and real ones usually fail far below it. Each functional followed its own path in VASP 6.6.1 (a patched build), but any value of HSE06's is an estimate from a single point. On the cases calculated so far, the main method missed its check against published measurements, most of them taken from abstracts or at second hand: a crystal's lowest limit in shear differed from the stress at an indenter's first pop-in by 38% (1.9 GPa) at the median of 22 crystals, and was the higher in 12, and the order was right in 83% of the pairs whose measurements differ by over 30%."}], "members": [{"member": "tension along [0 0 1]", "note": "In r²SCAN the path becomes unstable at about 8.3% strain and 20.7 GPa, which is 83% of its highest stress, by a soft phonon at Γ. Beyond that the crystal would leave this path. It may fail there, or turn into a less symmetric form that carries more, which wasn't followed.", "r2SCAN": 12.5, "PBEsol": 13.8, "RPBE": 11.5}, {"member": "tension along [0 1 0]", "r2SCAN": 15.0, "PBEsol": 16.2, "RPBE": 13.5}, {"member": "tension along [1 0 0]", "note": "In r²SCAN the path becomes unstable at about 7.5% strain and 20.5 GPa, which is 50% of its highest stress, by a soft phonon at Γ. Beyond that the crystal would leave this path. It may fail there, or turn into a less symmetric form that carries more, which wasn't followed.", "r2SCAN": 25.0, "PBEsol": 25.0, "RPBE": 25.0}, {"member": "shear on (0 0 1) along [1 0 0]", "note": "In r²SCAN the path becomes unstable at about 19.2% strain and 22.8 GPa, which is 91% of its highest stress, by a long elastic wave that runs along about (0, -1, 0) in x, y and z and moves the atoms along (0.6, 0, 0.8). Beyond that the crystal would leave this path. It may fail there, or turn into a less symmetric form that carries more, which wasn't followed.", "r2SCAN": 24.5, "PBEsol": 24.5, "RPBE": 21.9}, {"member": "shear on (1 1 0) along [-1 1 0]", "r2SCAN": 24.5, "PBEsol": 26.2, "RPBE": 29.8}, {"member": "shear on (1 1 0) along [1 -1 0]", "r2SCAN": 23.2, "PBEsol": 24.5, "RPBE": 21.0}], "agreement": {"margin": 2.0, "all methods": {"on_each_member's_sign": {"agree": 6, "disagree": 0}, "on_each_pair's_order": {"agree": 8, "disagree": 0, "too_close_to_tell": 7}}, "PBEsol against r2SCAN": {"on_each_member's_sign": {"agree": 6, "disagree": 0}, "on_each_pair's_order": {"agree": 9, "disagree": 0, "too_close_to_tell": 6}, "mean_difference": 0.917, "mean_absolute_difference_as_percent_of_the_mean_size": 4.4, "mean_absolute_difference_in_changes_between_members_as_percent_of_their_mean_size": 13.5}, "RPBE against r2SCAN": {"on_each_member's_sign": {"agree": 6, "disagree": 0}, "on_each_pair's_order": {"agree": 8, "disagree": 0, "too_close_to_tell": 7}, "mean_difference": -0.333, "mean_absolute_difference_as_percent_of_the_mean_size": 10.1, "mean_absolute_difference_in_changes_between_members_as_percent_of_their_mean_size": 50.5}}}]}